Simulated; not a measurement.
{"series": "Wet etching by HF with H₃O⁺, with 3 further water molecules: Si–H, with F or SiH₃ on the centre", "what_changes": "the number of SiH₃ groups on the centre", "about": "These values are gathered from the members' own records, and the series may have further members that aren't given here. A pair of members is compared in the methods that have both. The methods disagree on it if two put it in opposite orders, each by more than any stated margin, and it's otherwise too close to tell if one is within that margin. Signs are counted likewise. A percentage is null where the mean size is within the margin. Agreement between methods doesn't show that they're right.", "quantities": [{"quantity": "the free-energy barrier at 25 °C, in kJ/mol, as the largest rise from the separate reactants, their complex or an intermediate", "methods_and_checks": ["Each cluster is a free molecule, whose name gives the bond that breaks after a dash, or as atoms 1 and 2 of its SMILES, and one step's rate isn't a film's etch rate. The functionals' values are def2-TZVPD single points by PySCF 2.15.1, in SMD water unless another continuum is named, on B3LYP-D4's structures, which a learned potential proposed, and with B3LYP-D4's vibrations. Any CCSD(T) is Psi4 1.11's DLPNO, with MP2's correction to the basis limit and ωB97M-V's solvation. The separate reactants are the cluster alone, and the etchant with its waters, each at 1 mol/L but for water, which is pure. Every method's barrier is along the path whose top is the lowest found by ωB97M-V, though it may start from a minimum beside that path, and every method's highest free energy is on that same path, which needn't be the lowest by the other methods. These calculations missed their check against measurements. ωB97M-V's barriers are 13 kJ/mol (17%) off on average for molecules in water, and order 49 of 53 clearly different pairs rightly, but its differences are about as far off as the measured ones are large. Against films' etch rates it's 27 kJ/mol (30%) off for Si, Ge and their compounds, and 44 (54%) too low for metals' oxides. It orders only 24 of 35 clear pairs of films rightly, and wrongly makes nitride faster than silica in dilute HF, and Ge slower than Si in H₂O₂.", "The etchant's parts start together, and the cost of bringing them together from a dilute bath is left out."], "members": [{"member": "SiF₃–H", "note": "Associative. Its zero leaves out the coming together of HF and H₃O⁺ from a dilute bath, whose free energy is +21 kJ/mol by ωB97M-V at 1 mol/L, from three waters round each.", "ωB97M-V": 71.9, "PBE0-D3(BJ)": 79.5, "r²SCAN-D4": 63.3, "LC-ωPBE-D3(BJ)": 76.5, "CCSD(T)": 81.9, "ωB97M-V in C-PCM": 94.0}, {"member": "Si(SiH₃)F₂–H", "note": "Associative. Its zero leaves out the coming together of HF and H₃O⁺ from a dilute bath, whose free energy is +21 kJ/mol by ωB97M-V at 1 mol/L, from three waters round each.", "ωB97M-V": 66.7, "PBE0-D3(BJ)": 65.0, "r²SCAN-D4": 49.6, "LC-ωPBE-D3(BJ)": 73.4, "CCSD(T)": 73.6, "ωB97M-V in C-PCM": 80.1}, {"member": "Si(SiH₃)₃–H", "note": "Direct. Its zero leaves out the coming together of HF and H₃O⁺ from a dilute bath, whose free energy is +21 kJ/mol by ωB97M-V at 1 mol/L, from three waters round each.", "ωB97M-V": 113.8, "PBE0-D3(BJ)": 113.5, "r²SCAN-D4": 105.1, "LC-ωPBE-D3(BJ)": 117.4, "ωB97M-V in C-PCM": 129.3}], "agreement": {"margin": 4.0, "all methods": {"on_each_member's_sign": {"agree": 3, "disagree": 0}, "on_each_pair's_order": {"agree": 2, "disagree": 0, "too_close_to_tell": 1}}, "PBE0-D3(BJ) against ωB97M-V": {"on_each_member's_sign": {"agree": 3, "disagree": 0}, "on_each_pair's_order": {"agree": 3, "disagree": 0}, "mean_difference": 1.87, "mean_absolute_difference_as_percent_of_the_mean_size": 3.8, "mean_absolute_difference_in_changes_between_members_as_percent_of_their_mean_size": 19.7}, "r²SCAN-D4 against ωB97M-V": {"on_each_member's_sign": {"agree": 3, "disagree": 0}, "on_each_pair's_order": {"agree": 3, "disagree": 0}, "mean_difference": -11.5, "mean_absolute_difference_as_percent_of_the_mean_size": 13.6, "mean_absolute_difference_in_changes_between_members_as_percent_of_their_mean_size": 18.0}, "LC-ωPBE-D3(BJ) against ωB97M-V": {"on_each_member's_sign": {"agree": 3, "disagree": 0}, "on_each_pair's_order": {"agree": 2, "disagree": 0, "too_close_to_tell": 1}, "mean_difference": 4.97, "mean_absolute_difference_as_percent_of_the_mean_size": 5.9, "mean_absolute_difference_in_changes_between_members_as_percent_of_their_mean_size": 6.6}, "ωB97M-V in C-PCM against ωB97M-V": {"on_each_member's_sign": {"agree": 3, "disagree": 0}, "on_each_pair's_order": {"agree": 3, "disagree": 0}, "mean_difference": 17.0, "mean_absolute_difference_as_percent_of_the_mean_size": 20.2, "mean_absolute_difference_in_changes_between_members_as_percent_of_their_mean_size": 18.5}, "CCSD(T) against ωB97M-V": {"on_each_member's_sign": {"agree": 2, "disagree": 0}, "on_each_pair's_order": {"agree": 1, "disagree": 0}, "mean_difference": 8.45, "mean_absolute_difference_as_percent_of_the_mean_size": 12.2, "mean_absolute_difference_in_changes_between_members_as_percent_of_their_mean_size": 59.6}}}, {"quantity": "the path's highest free energy above the separate reactants at 25 °C, in kJ/mol", "methods_and_checks": ["Each cluster is a free molecule, whose name gives the bond that breaks after a dash, or as atoms 1 and 2 of its SMILES, and one step's rate isn't a film's etch rate. The functionals' values are def2-TZVPD single points by PySCF 2.15.1, in SMD water unless another continuum is named, on B3LYP-D4's structures, which a learned potential proposed, and with B3LYP-D4's vibrations. Any CCSD(T) is Psi4 1.11's DLPNO, with MP2's correction to the basis limit and ωB97M-V's solvation. The separate reactants are the cluster alone, and the etchant with its waters, each at 1 mol/L but for water, which is pure. Every method's barrier is along the path whose top is the lowest found by ωB97M-V, though it may start from a minimum beside that path, and every method's highest free energy is on that same path, which needn't be the lowest by the other methods. These calculations missed their check against measurements. ωB97M-V's barriers are 13 kJ/mol (17%) off on average for molecules in water, and order 49 of 53 clearly different pairs rightly, but its differences are about as far off as the measured ones are large. Against films' etch rates it's 27 kJ/mol (30%) off for Si, Ge and their compounds, and 44 (54%) too low for metals' oxides. It orders only 24 of 35 clear pairs of films rightly, and wrongly makes nitride faster than silica in dilute HF, and Ge slower than Si in H₂O₂.", "The etchant's parts start together, and the cost of bringing them together from a dilute bath is left out."], "members": [{"member": "SiF₃–H", "ωB97M-V": 71.9, "PBE0-D3(BJ)": 79.5, "r²SCAN-D4": 63.3, "LC-ωPBE-D3(BJ)": 76.5, "CCSD(T)": 81.9, "ωB97M-V in C-PCM": 94.0}, {"member": "Si(SiH₃)F₂–H", "ωB97M-V": 66.7, "PBE0-D3(BJ)": 65.0, "r²SCAN-D4": 49.6, "LC-ωPBE-D3(BJ)": 73.4, "CCSD(T)": 73.6, "ωB97M-V in C-PCM": 80.1}, {"member": "Si(SiH₃)₃–H", "ωB97M-V": 113.8, "PBE0-D3(BJ)": 113.5, "r²SCAN-D4": 105.1, "LC-ωPBE-D3(BJ)": 117.4, "ωB97M-V in C-PCM": 129.3}], "agreement": {"margin": 4.0, "all methods": {"on_each_member's_sign": {"agree": 3, "disagree": 0}, "on_each_pair's_order": {"agree": 2, "disagree": 0, "too_close_to_tell": 1}}, "PBE0-D3(BJ) against ωB97M-V": {"on_each_member's_sign": {"agree": 3, "disagree": 0}, "on_each_pair's_order": {"agree": 3, "disagree": 0}, "mean_difference": 1.87, "mean_absolute_difference_as_percent_of_the_mean_size": 3.8, "mean_absolute_difference_in_changes_between_members_as_percent_of_their_mean_size": 19.7}, "r²SCAN-D4 against ωB97M-V": {"on_each_member's_sign": {"agree": 3, "disagree": 0}, "on_each_pair's_order": {"agree": 3, "disagree": 0}, "mean_difference": -11.5, "mean_absolute_difference_as_percent_of_the_mean_size": 13.6, "mean_absolute_difference_in_changes_between_members_as_percent_of_their_mean_size": 18.0}, "LC-ωPBE-D3(BJ) against ωB97M-V": {"on_each_member's_sign": {"agree": 3, "disagree": 0}, "on_each_pair's_order": {"agree": 2, "disagree": 0, "too_close_to_tell": 1}, "mean_difference": 4.97, "mean_absolute_difference_as_percent_of_the_mean_size": 5.9, "mean_absolute_difference_in_changes_between_members_as_percent_of_their_mean_size": 6.6}, "ωB97M-V in C-PCM against ωB97M-V": {"on_each_member's_sign": {"agree": 3, "disagree": 0}, "on_each_pair's_order": {"agree": 3, "disagree": 0}, "mean_difference": 17.0, "mean_absolute_difference_as_percent_of_the_mean_size": 20.2, "mean_absolute_difference_in_changes_between_members_as_percent_of_their_mean_size": 18.5}, "CCSD(T) against ωB97M-V": {"on_each_member's_sign": {"agree": 2, "disagree": 0}, "on_each_pair's_order": {"agree": 1, "disagree": 0}, "mean_difference": 8.45, "mean_absolute_difference_as_percent_of_the_mean_size": 12.2, "mean_absolute_difference_in_changes_between_members_as_percent_of_their_mean_size": 59.6}}}]}